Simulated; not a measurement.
{"material": "P6₃/mmc PtSn(10-10) on I4₁/a SrMoO₄(001)", "family": "metals on semiconductors and insulators", "design": {"substrate": "SrMoO4", "film": "PtSn", "fit": 1}, "method": "One abrupt interface between two stoichiometric slabs in vacuum, at 0 K, with the film strained to the substrate. Indices are on the axes of each space group's standard setting. Each crystal was relaxed beforehand in r²SCAN+rVV10 in VASP. The learned potential PET-MAD ranked its faces and endings, and with D3 chose the arrangement, and but for magnetic metals and some other magnets set the film's thinning and inner displacements and each slab's far face, which DFT holds as they are. r²SCAN+rVV10 in our DFT code (PAW, 480 eV, dipole correction) relaxed up to 6 Å on each side of the interface, and the same atoms of each slab alone, for up to three pairs of endings. The values are those of the pair with the highest work of separation less the cost of its two cuts, which is the potential's less what the bare slabs gain in DFT. Band edges are those of the unstrained bulk crystals in HSE06, plus any spin–orbit shift from r²SCAN in VASP, lined up by the atoms' potentials in each slab's middle, and followed to the interface along any field there.", "check_against_measurements": {"summary": "The barriers were compared with published measurements on 249 pairs, whatever face was measured and with a pair's two barriers related by its measured gap, and were 0.45 eV off for electrons and 0.53 for holes (root mean square), with the largest misses on wide gaps. Their differences between two substrates under one metal beat predicting none, though for electrons only narrowly without the gaps of over 5 eV, but those between two metals on one substrate didn't: they were 0.44 eV off against 0.38, though 70% of those measured at 0.2 eV or more had the right sign. The works were compared with those of 62 pairs, mostly from liquid drops on ceramics or glass and then raised by 28% (the median by which the solid metals' calculated surface energies exceed their liquids' measured surface tensions), and were 0.76 J/m² too high on average, most of all on nitrides, SiC and diamond, and their differences were worse than predicting none (1.04 against 0.54 J/m²). The dipole is unchecked. Where two metals' barriers were calculated to differ by 0.65 eV or more, the measured difference was typically a third of that, so a ranking of metals is the calculation's, and may not hold in real contacts. The 25 electron barriers that were calculated at 0.6 eV or less, with 1.5 eV or more for holes, were 0.5 eV too low on average. About a fifth of the library was added after this comparison: most of its magnets, ordered alloys and semimetals, every crystal of over 24 atoms, and those with Pr, Nd or a noble gas. Eleven electron barriers with those metals, seven of them Cr's, were then 0.77 eV off, or 0.43 without Cr on BN, which was 2.2 eV too low. Three more were stopped unfinished.", "properties": {"electron barrier": {"bar": "missed, with an error in a change of substrate of 0.63 eV, against a bar of 0.40 and 1.31 for predicting no change", "least_change_taken_as_resolved": "0.65 eV"}, "hole barrier": {"bar": "missed, with an error in a change of substrate of 0.80 eV, against a bar of 0.40 and 1.71 for predicting no change", "least_change_taken_as_resolved": "0.8 eV"}}, "failed": {"a barrier's change between two metals on one substrate": "an error of 0.44 eV, against a bar of 0.40 and 0.38 for predicting no change", "work of separation": "an error in a change of 1.04 J/m², against a bar of 0.45 and 0.54 for predicting no change"}}, "known_limit": "Against measurements of liquid metals on crystals with a gap, this method's works of separation did worse than predicting no change. They are those of ideal, clean faces, and can be many times the measured ones, above all on diamond, SiC and nitrides. Our DFT code often warns that a k-mesh, which is shifted off Γ, lacks the crystal's symmetry. For 107 bulk crystals with that warning, the HSE06 gaps were within 0.1 eV of VASP's. Its effect on the slabs is untested.", "warnings": ["Nothing tests how far the two crystals would react in time, or whether this interface could be grown. Other faces, endings or oxygen contents can give very different values."], "substrate": {"formula": "SrMoO4", "space_group": "I4_1/a", "lattice_lengths_A": [5.392, 5.392, 11.893], "face": "(001)", "cells_in_the_ending": 1, "outer_planes_before_relaxing": "O₂, SrMo at 1.0 Å, O₂ at 2.0 Å, O₂ at 3.0 Å", "on_the_relaxed_bare_face": "each element's outermost atom lies at a depth of 0.0 Å for O, 1.0 Å for Sr and 1.0 Å for Mo", "hse06_gap_eV": 5.18, "r2scan_rvv10_gap_without_spin_orbit_coupling_eV": 4.1, "spin_orbit_coupling_included": true, "bare_ionisation_energy_eV": 8.2, "bare_electron_affinity_eV": 3.02}, "film": {"formula": "PtSn", "space_group": "P6_3/mmc", "lattice_lengths_A": [4.128, 4.128, 5.466], "face": "(10-10)", "cells_in_the_ending": 1, "outer_planes_before_relaxing": "Sn, Pt₂ at 1.2 Å, Sn at 2.4 Å", "on_the_relaxed_bare_face": "each element's outermost atom lies at a depth of 0.0 Å for Sn and 1.2 Å for Pt", "note": "The lattice lengths are the unstrained crystal's, and the bare levels the strained film's.", "bare_work_function_eV": 4.56}, "fit": "4 cells of PtSn(10-10) on 3 of SrMoO₄(001), with [0001] along [100], in 87.2 Å² and 190 atoms; the film is strained by −1.4% and −2.0% in the plane and +2.1% along its normal", "values": {"electron_barrier_eV": 0.76, "hole_barrier_eV": 4.42, "work_of_separation_J_per_m2": 0.4, "shortest_distance_across_A": 2.29, "interface_dipole_eV": 0.78}, "standard_errors": {}, "definitions": {"electron_barrier_eV": "The substrate's conduction edge less the Fermi level.", "hole_barrier_eV": "The Fermi level less the substrate's valence edge.", "work_of_separation_J_per_m2": "The energy to part the interface into two relaxed slabs, with the film still strained.", "shortest_distance_across_A": "The shortest distance between an atom of the substrate and one of the film.", "interface_dipole_eV": "How far joining raises the film's levels against the substrate's, from where a common vacuum level puts them."}, "search": ["the learned potential PET-MAD, with D3's dispersion, relaxed 32 placings, and has a work of separation of 0.49 J/m² for this one", "SrMoO₄ ends, before relaxing and in one cell of its face, in O₂, SrMo at 1.0 Å, O₂ at 2.0 Å, O₂ at 3.0 Å", "PtSn ends, before relaxing and in one cell of its face, in Sn, Pt₂ at 1.2 Å, Sn at 2.4 Å"], "other_endings": [], "bonding": "shortest distance across 2.29 Å (Sn–O, the film's atom first); contacts within 1.17 times their covalent radii and 0.7 Å of both atoms' shortest: Sn–O 2.3 per nm² at 2.29 Å, Sn–Sr 2.3 per nm² at 3.47–3.66 Å", "structure": {"cell_A": [[5.392, 0.0, 0.0], [0.0, 16.175, 0.0], [0.0, 0.0, 50.4]], "symbols": "O O Sr Mo O O O O Sr Mo O O O O Sr Mo O O O O Sr Mo O O O O Sr Mo O O O O Sr Mo O O O O Sr Mo O O O O Sr Mo O O O O Sr Mo O O O O Sr Mo O O O O Sr Mo O O O O Sr Mo O O O O Sr Mo O O O O Sr Mo O O O O Sr Mo O O O O Sr Mo O O O O Sr Mo O O O O Sr Mo O O O O Sr Mo O O O O Sr Mo O O O O Sr Mo O O Sn Pt Pt Sn Sn Pt Pt Sn Sn Pt Pt Sn Sn Pt Pt Sn Sn Pt Pt Sn Sn Pt Pt Sn Sn Pt Pt Sn Sn Pt Pt Sn Sn Pt Pt Sn Sn Pt Pt Sn Sn Pt Pt Sn Sn Pt Pt Sn Sn Pt Pt Sn Sn Pt Pt Sn Sn Pt Pt Sn Sn Pt Pt Sn", "substrate_atoms": 126, "positions_from_the_learned_potential_A": [[0.83, 4.21, 7.7], [4.55, 1.18, 7.7], [2.69, 2.7, 8.67], [5.39, 5.39, 8.69], [4.1, 4.54, 9.61], [1.29, 0.85, 9.61], [1.27, 3.49, 10.63], [4.12, 1.9, 10.63], [2.69, 5.39, 11.59], [5.39, 2.7, 11.59], [4.63, 3.95, 12.57], [0.76, 1.44, 12.57], [3.46, 1.42, 13.6], [1.93, 3.97, 13.6], [5.39, 5.39, 14.58], [2.7, 2.7, 14.58], [1.42, 1.93, 15.56], [3.97, 3.46, 15.56], [3.97, 0.76, 16.57], [1.42, 4.63, 16.57], [5.39, 2.7, 17.55], [2.7, 5.39, 17.55], [1.93, 1.27, 18.53], [3.46, 4.12, 18.53], [0.76, 4.12, 19.54], [4.63, 1.27, 19.54], [2.7, 2.7, 20.52], [5.39, 5.39, 20.52], [4.12, 4.63, 21.5], [1.27, 0.76, 21.5], [1.26, 3.47, 22.58], [4.13, 1.93, 22.57], [2.7, 5.4, 23.45], [5.39, 2.7, 23.54], [4.59, 3.93, 24.56], [0.83, 1.46, 24.53], [3.51, 1.36, 25.46], [1.91, 4.03, 25.55], [0.01, 0.04, 26.44], [2.69, 2.65, 26.36], [1.5, 1.89, 27.38], [3.94, 3.33, 27.48], [0.83, 9.61, 7.7], [4.55, 6.58, 7.7], [2.69, 8.09, 8.67], [5.39, 10.79, 8.69], [4.1, 9.93, 9.61], [1.29, 6.24, 9.61], [1.27, 8.88, 10.63], [4.12, 7.3, 10.63], [2.69, 10.78, 11.59], [5.39, 8.09, 11.59], [4.63, 9.35, 12.57], [0.76, 6.83, 12.57], [3.46, 6.82, 13.6], [1.93, 9.36, 13.6], [5.39, 10.78, 14.58], [2.7, 8.09, 14.58], [1.42, 7.33, 15.56], [3.97, 8.85, 15.56], [3.97, 6.15, 16.57], [1.42, 10.02, 16.57], [5.39, 8.09, 17.55], [2.7, 10.78, 17.55], [1.93, 6.66, 18.53], [3.46, 9.51, 18.53], [0.76, 9.51, 19.54], [4.63, 6.66, 19.54], [2.7, 8.09, 20.52], [5.39, 10.78, 20.52], [4.12, 10.02, 21.5], [1.27, 6.15, 21.5], [1.27, 8.85, 22.55], [4.15, 7.31, 22.53], [2.69, 10.78, 23.46], [0.01, 8.08, 23.52], [4.59, 9.35, 24.47], [0.82, 6.83, 24.51], [3.54, 6.75, 25.43], [1.87, 9.39, 25.47], [0.01, 5.43, 26.47], [2.71, 8.06, 26.33], [1.54, 7.26, 27.38], [3.94, 8.82, 27.31], [0.83, 15.0, 7.7], [4.55, 11.97, 7.7], [2.69, 13.48, 8.67], [5.39, 0.0, 8.69], [4.1, 15.33, 9.61], [1.29, 11.63, 9.61], [1.27, 14.27, 10.63], [4.12, 12.69, 10.63], [2.69, 0.0, 11.59], [5.39, 13.48, 11.59], [4.63, 14.74, 12.57], [0.76, 12.22, 12.57], [3.46, 12.21, 13.6], [1.93, 14.75, 13.6], [5.39, 16.18, 14.58], [2.7, 13.48, 14.58], [1.42, 12.72, 15.56], [3.97, 14.24, 15.56], [3.97, 11.54, 16.57], [1.42, 15.41, 16.57], [5.39, 13.48, 17.55], [2.7, 16.18, 17.55], [1.93, 12.06, 18.53], [3.46, 14.9, 18.53], [0.76, 14.9, 19.54], [4.63, 12.06, 19.54], [2.7, 13.48, 20.52], [5.39, 16.18, 20.52], [4.12, 15.41, 21.5], [1.27, 11.54, 21.5], [1.25, 14.24, 22.57], [4.11, 12.73, 22.59], [2.69, 16.16, 23.44], [5.39, 13.49, 23.55], [4.59, 14.75, 24.54], [0.8, 12.22, 24.52], [3.53, 12.23, 25.58], [1.86, 14.79, 25.51], [0.02, 10.73, 26.41], [2.68, 13.52, 26.45], [1.46, 12.74, 27.42], [3.83, 14.44, 27.52], [1.36, 0.81, 42.7], [5.38, 2.83, 41.54], [2.72, 2.83, 41.55], [4.05, 4.85, 40.34], [1.36, 2.83, 39.2], [0.01, 0.81, 37.96], [2.7, 0.81, 37.96], [4.05, 2.83, 36.72], [1.35, 0.81, 35.58], [0.0, 2.83, 34.32], [2.7, 2.83, 34.32], [4.06, 4.86, 33.09], [1.34, 2.8, 31.93], [0.04, 0.78, 30.6], [2.69, 0.82, 30.67], [4.08, 2.88, 29.66], [1.36, 4.85, 42.7], [5.38, 6.87, 41.54], [2.72, 6.87, 41.55], [4.05, 8.9, 40.34], [1.36, 6.88, 39.2], [0.01, 4.85, 37.96], [2.7, 4.86, 37.96], [4.05, 6.88, 36.72], [1.35, 4.86, 35.58], [0.01, 6.87, 34.34], [2.7, 6.87, 34.34], [4.05, 8.9, 33.12], [1.35, 6.87, 31.98], [0.04, 4.88, 30.72], [2.68, 4.86, 30.77], [4.04, 6.92, 29.63], [1.36, 8.9, 42.7], [5.38, 10.92, 41.54], [2.72, 10.92, 41.55], [4.05, 12.94, 40.34], [1.36, 10.92, 39.2], [0.01, 8.9, 37.96], [2.7, 8.9, 37.96], [4.05, 10.92, 36.72], [1.35, 8.9, 35.58], [0.0, 10.92, 34.36], [2.7, 10.92, 34.36], [4.05, 12.94, 33.15], [1.34, 10.91, 32.01], [0.02, 8.91, 30.79], [2.67, 8.91, 30.81], [4.03, 10.92, 29.64], [1.36, 12.94, 42.7], [5.38, 14.96, 41.54], [2.72, 14.96, 41.55], [4.05, 0.81, 40.34], [1.36, 14.96, 39.2], [0.01, 12.94, 37.96], [2.7, 12.94, 37.96], [4.05, 14.97, 36.72], [1.35, 12.94, 35.58], [0.0, 14.98, 34.33], [2.7, 14.98, 34.33], [4.06, 0.82, 33.04], [1.35, 15.01, 31.95], [0.02, 12.92, 30.81], [2.66, 12.91, 30.83], [4.01, 14.88, 29.7]], "relaxed_positions_A": [[0.83, 4.21, 7.7], [4.55, 1.18, 7.7], [2.69, 2.7, 8.67], [5.39, 5.39, 8.69], [4.1, 4.54, 9.61], [1.29, 0.85, 9.61], [1.27, 3.49, 10.63], [4.12, 1.9, 10.63], [2.69, 5.39, 11.59], [5.39, 2.7, 11.59], [4.63, 3.95, 12.57], [0.76, 1.44, 12.57], [3.46, 1.42, 13.6], [1.93, 3.97, 13.6], [5.39, 5.39, 14.58], [2.7, 2.7, 14.58], [1.42, 1.93, 15.56], [3.97, 3.46, 15.56], [3.97, 0.76, 16.57], [1.42, 4.63, 16.57], [5.39, 2.7, 17.55], [2.7, 5.39, 17.55], [1.93, 1.27, 18.53], [3.46, 4.12, 18.53], [0.76, 4.12, 19.54], [4.63, 1.27, 19.54], [2.7, 2.7, 20.52], [5.39, 5.39, 20.52], [4.12, 4.63, 21.5], [1.27, 0.76, 21.5], [1.25, 3.46, 22.54], [4.14, 1.93, 22.54], [2.71, 5.39, 23.49], [5.4, 2.69, 23.54], [4.61, 3.94, 24.54], [0.84, 1.45, 24.5], [3.57, 1.38, 25.42], [1.91, 4.04, 25.51], [0.04, 0.04, 26.5], [2.72, 2.67, 26.33], [1.55, 1.88, 27.34], [3.95, 3.36, 27.47], [0.83, 9.61, 7.7], [4.55, 6.58, 7.7], [2.69, 8.09, 8.67], [5.39, 10.79, 8.69], [4.1, 9.93, 9.61], [1.29, 6.24, 9.61], [1.27, 8.88, 10.63], [4.12, 7.3, 10.63], [2.69, 10.78, 11.59], [5.39, 8.09, 11.59], [4.63, 9.35, 12.57], [0.76, 6.83, 12.57], [3.46, 6.82, 13.6], [1.93, 9.36, 13.6], [5.39, 10.78, 14.58], [2.7, 8.09, 14.58], [1.42, 7.33, 15.56], [3.97, 8.85, 15.56], [3.97, 6.15, 16.57], [1.42, 10.02, 16.57], [5.39, 8.09, 17.55], [2.7, 10.78, 17.55], [1.93, 6.66, 18.53], [3.46, 9.51, 18.53], [0.76, 9.51, 19.54], [4.63, 6.66, 19.54], [2.7, 8.09, 20.52], [5.39, 10.78, 20.52], [4.12, 10.02, 21.5], [1.27, 6.15, 21.5], [1.26, 8.85, 22.5], [4.16, 7.32, 22.5], [2.7, 10.79, 23.49], [0.01, 8.09, 23.51], [4.59, 9.36, 24.45], [0.83, 6.83, 24.48], [3.58, 6.77, 25.38], [1.85, 9.38, 25.37], [0.02, 5.44, 26.51], [2.71, 8.08, 26.27], [1.54, 7.3, 27.31], [3.91, 8.89, 27.25], [0.83, 15.0, 7.7], [4.55, 11.97, 7.7], [2.69, 13.48, 8.67], [5.39, 0.0, 8.69], [4.1, 15.33, 9.61], [1.29, 11.63, 9.61], [1.27, 14.27, 10.63], [4.12, 12.69, 10.63], [2.69, 0.0, 11.59], [5.39, 13.48, 11.59], [4.63, 14.74, 12.57], [0.76, 12.22, 12.57], [3.46, 12.21, 13.6], [1.93, 14.75, 13.6], [5.39, 16.18, 14.58], [2.7, 13.48, 14.58], [1.42, 12.72, 15.56], [3.97, 14.24, 15.56], [3.97, 11.54, 16.57], [1.42, 15.41, 16.57], [5.39, 13.48, 17.55], [2.7, 16.18, 17.55], [1.93, 12.06, 18.53], [3.46, 14.9, 18.53], [0.76, 14.9, 19.54], [4.63, 12.06, 19.54], [2.7, 13.48, 20.52], [5.39, 16.18, 20.52], [4.12, 15.41, 21.5], [1.27, 11.54, 21.5], [1.25, 14.25, 22.53], [4.13, 12.74, 22.55], [2.71, 16.17, 23.48], [5.39, 13.49, 23.54], [4.61, 14.75, 24.52], [0.81, 12.23, 24.49], [3.55, 12.22, 25.51], [1.87, 14.8, 25.46], [0.05, 10.76, 26.45], [2.7, 13.52, 26.39], [1.48, 12.76, 27.36], [3.85, 14.41, 27.47], [1.32, 0.79, 42.7], [5.34, 2.81, 41.54], [2.69, 2.81, 41.55], [4.01, 4.83, 40.34], [1.32, 2.81, 39.2], [-0.03, 0.79, 37.96], [2.67, 0.79, 37.96], [4.01, 2.81, 36.72], [1.32, 0.79, 35.58], [-0.03, 2.81, 34.29], [2.66, 2.8, 34.29], [4.02, 4.84, 33.09], [1.3, 2.77, 31.89], [-0.02, 0.76, 30.58], [2.64, 0.8, 30.64], [4.04, 2.87, 29.7], [1.32, 4.83, 42.7], [5.34, 6.85, 41.54], [2.69, 6.85, 41.55], [4.01, 8.88, 40.34], [1.32, 6.86, 39.2], [-0.03, 4.83, 37.96], [2.67, 4.84, 37.96], [4.01, 6.86, 36.72], [1.32, 4.84, 35.58], [-0.03, 6.86, 34.32], [2.66, 6.86, 34.32], [4.01, 8.88, 33.1], [1.31, 6.87, 31.95], [-0.0, 4.87, 30.74], [2.64, 4.86, 30.76], [4.01, 6.87, 29.57], [1.32, 8.88, 42.7], [5.34, 10.9, 41.54], [2.69, 10.9, 41.55], [4.01, 12.92, 40.34], [1.32, 10.9, 39.2], [-0.03, 8.88, 37.96], [2.67, 8.88, 37.96], [4.01, 10.9, 36.72], [1.32, 8.88, 35.58], [-0.03, 10.9, 34.34], [2.66, 10.9, 34.33], [4.01, 12.92, 33.13], [1.31, 10.87, 31.97], [-0.03, 8.89, 30.77], [2.64, 8.87, 30.77], [3.97, 10.9, 29.59], [1.32, 12.92, 42.7], [5.34, 14.94, 41.54], [2.69, 14.94, 41.55], [4.01, 0.79, 40.34], [1.32, 14.94, 39.2], [-0.03, 12.92, 37.96], [2.67, 12.92, 37.96], [4.01, 14.95, 36.72], [1.32, 12.92, 35.58], [-0.03, 14.96, 34.3], [2.66, 14.97, 34.3], [4.02, 0.8, 33.01], [1.31, 14.98, 31.91], [-0.03, 12.88, 30.8], [2.63, 12.88, 30.82], [3.97, 14.86, 29.71]], "largest_force_eV_per_A": 0.053}, "run_times": ["structure search with the learned potential PET-MAD and D3 (190 atoms): 332 s on 16 vCPUs (AMD EPYC).", "r²SCAN+rVV10 potentials and edges of a bulk crystal in our DFT code (12 atoms): 10 s on 16 vCPUs (Intel Xeon).", "HSE06 band edges of a bulk crystal in our DFT code (12 atoms): 11 s on 16 vCPUs (AMD EPYC).", "r²SCAN+rVV10 relaxation of a slab in our DFT code, 3 runs (64 to 190 atoms): 74 to 1,462 s each on 16 vCPUs (AMD EPYC, Intel Xeon).", "r²SCAN+rVV10 single point of a slab in our DFT code (190 atoms): 212 s on 60 vCPUs (Intel Xeon).", "r²SCAN+rVV10 single point of a slab in our DFT code, 2 runs (64 to 126 atoms): 82 to 162 s each on 16 vCPUs (Intel Xeon)."]}